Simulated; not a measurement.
{"series": "On oxides, a metal atom takes 2 Cl and then 2 NMe₃", "what_changes": "the surface", "about": "These values are gathered from the members' own records, and the series may have further members that aren't given here. A pair of members is compared in the methods that have both. The methods disagree on it if two put it in opposite orders, each by more than any stated margin, and it's otherwise too close to tell if one is within that margin. Signs are counted likewise. A percentage is null where the mean size is within the margin. Agreement between methods doesn't show that they're right.", "quantities": [{"quantity": "the energy to take up the last ligand, in eV", "methods_and_checks": ["A model of a step in thermal atomic layer etching. Materials and reagents are varied systematically, so this pair needn't be a known or workable etch. Each value is the energy of its equation's right side less the left, so a large positive one is a very unfavourable step. What isn't in square brackets is a gas. Each gas is the one written molecule, though some would condense or form dimers, as those of Al and Ga do strongly. Plane-wave PAW DFT, with no zero-point terms. Learned potentials proposed the structures, r²SCAN+rVV10 converged them, and any other method is a single point on those. RPBE has no dispersion term, so can put a state that dispersion binds, as it does a large adsorbed molecule, far too high. This sort of step hasn't been checked against measurements on surfaces. With two or more ligands on the atom, one search alone can miss a far lower form. "], "members": [{"member": "bare MgO(100)", "note": "[Mg with 2 Cl and 1 NMe₃, 2 H] + NMe₃ → [Mg with 2 Cl and 2 NMe₃, 2 H]. With 2 Cl and 2 NMe₃, the Mg atom has moved 3.2 Å from its site, and is already partly removed. NMe₃ is trimethylamine. By a learned potential, the surface with 2 Cl and 2 NMe₃ on its Mg atom and 2 H on its O atoms is metastable by about 0.9 eV.", "r²SCAN+rVV10": -0.35, "HSE06-D3(BJ)": -0.29, "rev-vdW-DF2": -0.29, "RPBE": 0.36, "ωB97M-V": -0.47}, {"member": "bare NiO(100)", "note": "[Ni with 2 Cl and 1 NMe₃, 2 H] + NMe₃ → [Ni with 2 Cl and 2 NMe₃, 2 H]. With 2 Cl and 2 NMe₃, a form with a ligand on a neighbouring atom may lie lower. With 2 Cl and 2 NMe₃, the Ni atom has moved 3.2 Å from its site, and is already partly removed. NMe₃ is trimethylamine. HSE06-D3(BJ) is less sure here.", "r²SCAN+rVV10": -0.37, "HSE06-D3(BJ)": -0.3, "rev-vdW-DF2": -0.29, "RPBE": 0.4}, {"member": "bare wurtzite ZnO(10-10)", "note": "[Zn with 2 Cl and 1 NMe₃, 2 H] + NMe₃ → [Zn with 2 Cl and 2 NMe₃, 2 H]. With 2 Cl and 1 NMe₃, the Zn atom has moved 5.6 Å from its site, and is already partly removed. With 2 Cl and 2 NMe₃, the Zn atom has moved 6.9 Å from its site, and is already partly removed. NMe₃ is trimethylamine. By a learned potential, the surface with 2 Cl and 2 NMe₃ on its Zn atom and 2 H on its O atoms is metastable by about 0.9 eV.", "r²SCAN+rVV10": -0.61, "HSE06-D3(BJ)": -0.57, "rev-vdW-DF2": -0.5, "RPBE": 0.46, "ωB97M-V": -0.65}], "agreement": {"margin": 0.03, "all methods but RPBE": {"on_each_member's_sign": {"agree": 3, "disagree": 0}, "on_each_pair's_order": {"agree": 2, "disagree": 0, "too_close_to_tell": 1}}, "all methods": {"on_each_member's_sign": {"agree": 0, "disagree": 3}, "on_each_pair's_order": {"agree": 0, "disagree": 2, "too_close_to_tell": 1}}, "HSE06-D3(BJ) against r²SCAN+rVV10": {"on_each_member's_sign": {"agree": 3, "disagree": 0}, "on_each_pair's_order": {"agree": 2, "disagree": 0, "too_close_to_tell": 1}, "mean_difference": 0.0567, "mean_absolute_difference_as_percent_of_the_mean_size": 12.8, "mean_absolute_difference_in_changes_between_members_as_percent_of_their_mean_size": 11.5}, "rev-vdW-DF2 against r²SCAN+rVV10": {"on_each_member's_sign": {"agree": 3, "disagree": 0}, "on_each_pair's_order": {"agree": 2, "disagree": 0, "too_close_to_tell": 1}, "mean_difference": 0.0833, "mean_absolute_difference_as_percent_of_the_mean_size": 18.8, "mean_absolute_difference_in_changes_between_members_as_percent_of_their_mean_size": 19.2}, "ωB97M-V against r²SCAN+rVV10": {"on_each_member's_sign": {"agree": 2, "disagree": 0}, "on_each_pair's_order": {"agree": 1, "disagree": 0}, "mean_difference": -0.08, "mean_absolute_difference_as_percent_of_the_mean_size": 16.7, "mean_absolute_difference_in_changes_between_members_as_percent_of_their_mean_size": 30.8}, "RPBE against r²SCAN+rVV10": {"on_each_member's_sign": {"agree": 0, "disagree": 3}, "on_each_pair's_order": {"agree": 0, "disagree": 2, "too_close_to_tell": 1}, "mean_difference": 0.85, "mean_absolute_difference_as_percent_of_the_mean_size": 191.7, "mean_absolute_difference_in_changes_between_members_as_percent_of_their_mean_size": 138.5}}}, {"quantity": "the energy for the atom to leave with its ligands, in eV", "methods_and_checks": ["A model of a step in thermal atomic layer etching. Materials and reagents are varied systematically, so this pair needn't be a known or workable etch. Each value is the energy of its equation's right side less the left, so a large positive one is a very unfavourable step. What isn't in square brackets is a gas. Each gas is the one written molecule, though some would condense or form dimers, as those of Al and Ga do strongly. Plane-wave PAW DFT, with no zero-point terms. Learned potentials proposed the structures, r²SCAN+rVV10 converged them, and any other method is a single point on those. RPBE has no dispersion term, so can put a state that dispersion binds, as it does a large adsorbed molecule, far too high. This sort of step hasn't been checked against measurements on surfaces. With two or more ligands on the atom, one search alone can miss a far lower form. "], "members": [{"member": "bare MgO(100)", "note": "[Mg with 2 Cl and 2 NMe₃, 2 H] → [vacancy, 2 H] + MgCl₂(NMe₃)₂. With 2 Cl and 2 NMe₃, the Mg atom has moved 3.2 Å from its site, and is already partly removed. By a learned potential, the surface with 2 Cl and 2 NMe₃ on its Mg atom and 2 H on its O atoms is metastable by about 0.9 eV.", "r²SCAN+rVV10": 1.9, "HSE06-D3(BJ)": 2.36, "rev-vdW-DF2": 1.57, "RPBE": 0.01, "ωB97M-V": 1.98}, {"member": "bare NiO(100)", "note": "[Ni with 2 Cl and 2 NMe₃, 2 H] → [vacancy, 2 H] + NiCl₂(NMe₃)₂. With 2 Cl and 2 NMe₃, a form with a ligand on a neighbouring atom may lie lower. With 2 Cl and 2 NMe₃, the Ni atom has moved 3.2 Å from its site, and is already partly removed. HSE06-D3(BJ) is less sure here.", "r²SCAN+rVV10": 2.07, "HSE06-D3(BJ)": 2.07, "rev-vdW-DF2": 1.73, "RPBE": -0.27}, {"member": "bare wurtzite ZnO(10-10)", "note": "[Zn with 2 Cl and 2 NMe₃, 2 H] → [vacancy, 2 H] + ZnCl₂(NMe₃)₂. With 2 Cl and 2 NMe₃, the Zn atom has moved 6.9 Å from its site, and is already partly removed. By a learned potential, the surface with 2 Cl and 2 NMe₃ on its Zn atom and 2 H on its O atoms is metastable by about 0.9 eV.", "r²SCAN+rVV10": 2.75, "HSE06-D3(BJ)": 2.8, "rev-vdW-DF2": 2.29, "RPBE": 0.52, "ωB97M-V": 2.81}], "agreement": {"margin": 0.03, "all methods but RPBE": {"on_each_member's_sign": {"agree": 3, "disagree": 0}, "on_each_pair's_order": {"agree": 2, "disagree": 1}}, "all methods": {"on_each_member's_sign": {"agree": 1, "disagree": 1, "too_close_to_tell": 1}, "on_each_pair's_order": {"agree": 2, "disagree": 1}}, "HSE06-D3(BJ) against r²SCAN+rVV10": {"on_each_member's_sign": {"agree": 3, "disagree": 0}, "on_each_pair's_order": {"agree": 2, "disagree": 1}, "mean_difference": 0.17, "mean_absolute_difference_as_percent_of_the_mean_size": 7.6, "mean_absolute_difference_in_changes_between_members_as_percent_of_their_mean_size": 54.1}, "rev-vdW-DF2 against r²SCAN+rVV10": {"on_each_member's_sign": {"agree": 3, "disagree": 0}, "on_each_pair's_order": {"agree": 3, "disagree": 0}, "mean_difference": -0.377, "mean_absolute_difference_as_percent_of_the_mean_size": 16.8, "mean_absolute_difference_in_changes_between_members_as_percent_of_their_mean_size": 15.3}, "ωB97M-V against r²SCAN+rVV10": {"on_each_member's_sign": {"agree": 2, "disagree": 0}, "on_each_pair's_order": {"agree": 1, "disagree": 0}, "mean_difference": 0.07, "mean_absolute_difference_as_percent_of_the_mean_size": 3.0, "mean_absolute_difference_in_changes_between_members_as_percent_of_their_mean_size": 2.4}, "RPBE against r²SCAN+rVV10": {"on_each_member's_sign": {"agree": 1, "disagree": 1, "too_close_to_tell": 1}, "on_each_pair's_order": {"agree": 2, "disagree": 1}, "mean_difference": -2.15, "mean_absolute_difference_as_percent_of_the_mean_size": 96.1, "mean_absolute_difference_in_changes_between_members_as_percent_of_their_mean_size": 52.9}}}, {"quantity": "the energy of the whole removal from this site, in eV", "methods_and_checks": ["A model of a step in thermal atomic layer etching. Materials and reagents are varied systematically, so this pair needn't be a known or workable etch. Each value is the energy of its equation's right side less the left, so a large positive one is a very unfavourable step. What isn't in square brackets is a gas. Each gas is the one written molecule, though some would condense or form dimers, as those of Al and Ga do strongly. Plane-wave PAW DFT, with no zero-point terms. Learned potentials proposed the structures, r²SCAN+rVV10 converged them, and any other method is a single point on those. RPBE has no dispersion term, so can put a state that dispersion binds, as it does a large adsorbed molecule, far too high. This sort of step hasn't been checked against measurements on surfaces. With two or more ligands on the atom, one search alone can miss a far lower form. "], "members": [{"member": "bare MgO(100)", "note": "[surface] + 2 HCl + 2 NMe₃ → [vacancy, 2 H] + MgCl₂(NMe₃)₂.", "r²SCAN+rVV10": -1.62, "HSE06-D3(BJ)": -1.34, "rev-vdW-DF2": -1.38, "RPBE": -0.84, "ωB97M-V": -1.59}, {"member": "bare NiO(100)", "note": "[surface] + 2 HCl + 2 NMe₃ → [vacancy, 2 H] + NiCl₂(NMe₃)₂. HSE06-D3(BJ) is less sure here.", "r²SCAN+rVV10": -2.03, "HSE06-D3(BJ)": -1.84, "rev-vdW-DF2": -1.97, "RPBE": -1.23, "ωB97M-V": -1.87}, {"member": "bare wurtzite ZnO(10-10)", "note": "[surface] + 2 HCl + 2 NMe₃ → [vacancy, 2 H] + ZnCl₂(NMe₃)₂.", "r²SCAN+rVV10": -3.35, "HSE06-D3(BJ)": -3.23, "rev-vdW-DF2": -3.12, "RPBE": -2.54, "ωB97M-V": -3.41}], "agreement": {"margin": 0.03, "all methods but RPBE": {"on_each_member's_sign": {"agree": 3, "disagree": 0}, "on_each_pair's_order": {"agree": 3, "disagree": 0}}, "all methods": {"on_each_member's_sign": {"agree": 3, "disagree": 0}, "on_each_pair's_order": {"agree": 3, "disagree": 0}}, "HSE06-D3(BJ) against r²SCAN+rVV10": {"on_each_member's_sign": {"agree": 3, "disagree": 0}, "on_each_pair's_order": {"agree": 3, "disagree": 0}, "mean_difference": 0.197, "mean_absolute_difference_as_percent_of_the_mean_size": 8.4, "mean_absolute_difference_in_changes_between_members_as_percent_of_their_mean_size": 9.2}, "rev-vdW-DF2 against r²SCAN+rVV10": {"on_each_member's_sign": {"agree": 3, "disagree": 0}, "on_each_pair's_order": {"agree": 3, "disagree": 0}, "mean_difference": 0.177, "mean_absolute_difference_as_percent_of_the_mean_size": 7.6, "mean_absolute_difference_in_changes_between_members_as_percent_of_their_mean_size": 10.4}, "ωB97M-V against r²SCAN+rVV10": {"on_each_member's_sign": {"agree": 3, "disagree": 0}, "on_each_pair's_order": {"agree": 3, "disagree": 0}, "mean_difference": 0.0433, "mean_absolute_difference_as_percent_of_the_mean_size": 3.6, "mean_absolute_difference_in_changes_between_members_as_percent_of_their_mean_size": 12.7}, "RPBE against r²SCAN+rVV10": {"on_each_member's_sign": {"agree": 3, "disagree": 0}, "on_each_pair's_order": {"agree": 3, "disagree": 0}, "mean_difference": 0.797, "mean_absolute_difference_as_percent_of_the_mean_size": 34.1, "mean_absolute_difference_in_changes_between_members_as_percent_of_their_mean_size": 1.7}}}, {"quantity": "the energy of the whole removal from the bulk crystal, in eV", "methods_and_checks": ["A model of a step in thermal atomic layer etching. Materials and reagents are varied systematically, so this pair needn't be a known or workable etch. Each value is the energy of its equation's right side less the left, so a large positive one is a very unfavourable step. What isn't in square brackets is a gas. Each gas is the one written molecule, though some would condense or form dimers, as those of Al and Ga do strongly. Plane-wave PAW DFT, with no zero-point terms. Learned potentials proposed the structures, r²SCAN+rVV10 converged them, and any other method is a single point on those. RPBE has no dispersion term, so can put a state that dispersion binds, as it does a large adsorbed molecule, far too high. This sort of step hasn't been checked against measurements on surfaces. With two or more ligands on the atom, one search alone can miss a far lower form. "], "members": [{"member": "bare MgO(100)", "note": "[Mg's share of the crystal] + 2 HCl + 2 NMe₃ → MgCl₂(NMe₃)₂ + H₂O. It doesn't depend on the face.", "r²SCAN+rVV10": -1.17, "HSE06-D3(BJ)": -0.98, "rev-vdW-DF2": -1.12, "RPBE": -1.05, "ωB97M-V": -1.2}, {"member": "bare NiO(100)", "note": "[Ni's share of the crystal] + 2 HCl + 2 NMe₃ → NiCl₂(NMe₃)₂ + H₂O. It doesn't depend on the face.", "r²SCAN+rVV10": -1.61, "HSE06-D3(BJ)": -1.63, "rev-vdW-DF2": -1.64, "RPBE": -1.53, "ωB97M-V": -1.62}, {"member": "bare wurtzite ZnO(10-10)", "note": "[Zn's share of the crystal] + 2 HCl + 2 NMe₃ → ZnCl₂(NMe₃)₂ + H₂O. It doesn't depend on the face.", "r²SCAN+rVV10": -2.11, "HSE06-D3(BJ)": -2.08, "rev-vdW-DF2": -2.02, "RPBE": -1.78, "ωB97M-V": -2.16}], "agreement": {"margin": 0.03, "all methods but RPBE": {"on_each_member's_sign": {"agree": 3, "disagree": 0}, "on_each_pair's_order": {"agree": 3, "disagree": 0}}, "all methods": {"on_each_member's_sign": {"agree": 3, "disagree": 0}, "on_each_pair's_order": {"agree": 3, "disagree": 0}}, "HSE06-D3(BJ) against r²SCAN+rVV10": {"on_each_member's_sign": {"agree": 3, "disagree": 0}, "on_each_pair's_order": {"agree": 3, "disagree": 0}, "mean_difference": 0.0667, "mean_absolute_difference_as_percent_of_the_mean_size": 4.9, "mean_absolute_difference_in_changes_between_members_as_percent_of_their_mean_size": 22.3}, "rev-vdW-DF2 against r²SCAN+rVV10": {"on_each_member's_sign": {"agree": 3, "disagree": 0}, "on_each_pair's_order": {"agree": 3, "disagree": 0}, "mean_difference": 0.0367, "mean_absolute_difference_as_percent_of_the_mean_size": 3.5, "mean_absolute_difference_in_changes_between_members_as_percent_of_their_mean_size": 12.8}, "ωB97M-V against r²SCAN+rVV10": {"on_each_member's_sign": {"agree": 3, "disagree": 0}, "on_each_pair's_order": {"agree": 3, "disagree": 0}, "mean_difference": -0.03, "mean_absolute_difference_as_percent_of_the_mean_size": 1.8, "mean_absolute_difference_in_changes_between_members_as_percent_of_their_mean_size": 4.3}, "RPBE against r²SCAN+rVV10": {"on_each_member's_sign": {"agree": 3, "disagree": 0}, "on_each_pair's_order": {"agree": 3, "disagree": 0}, "mean_difference": 0.177, "mean_absolute_difference_as_percent_of_the_mean_size": 10.8, "mean_absolute_difference_in_changes_between_members_as_percent_of_their_mean_size": 26.6}}}]}